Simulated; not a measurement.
{"property": "nucleation of a metal on a surface: a small cluster, flat against heaped", "metal": "Cu", "atoms": 3, "substrate": "bare MgO(100)", "series": ["Cu clusters on bare MgO(100), by the number of atoms", "Clusters of 3 atoms on bare MgO(100), by the metal", "Clusters of 3 Cu atoms, by the substrate"], "slab": "The slab was cut from the bulk crystal, with 3 planes, of which the lowest is held. Its back is bare and relaxed. Its cell has 96 atoms.", "method": "Plane-wave PAW DFT, with a dipole correction, a 2×2 k-mesh shifted off Γ and 0.03 eV of Gaussian smearing, from which the energies are extrapolated to none. r²SCAN+rVV10 (cutoff 570 eV) chose the structures. PBEsol (510 eV) and rev-vdW-DF2 (510 eV) relaxed those again wherever they give a value, with no wider search. All are on r²SCAN+rVV10's lattice. In the DFT code each final energy had a search for lower electronic states with collinear spins, which doesn't try every magnetic order. There is no spin–orbit, zero-point or thermal term, and no vibrations were calculated. The free atom is in each method's lowest state, which needn't be the real atom's.", "search": "The learned potentials PET-MAD-S v1.6.0 and PET-OMat-S v1.0.0 (with D3) and a third one relaxed 370 random, grown and altered starts, and any that split or came within 4.3 Å of its periodic image was dropped. r²SCAN+rVV10 at 450 eV on a 1×1 k-mesh shifted off Γ began to relax 17 of their low structures, and went on with 5, of which 2 had the full settings. A potential also chose some of the relaxations' steps, but every structure here ends on DFT's own forces (at most 0.06 eV/Å, or 0.08 in the other relaxed methods).", "definitions": "A cluster is heaped if an atom sits on top of others, or stands over 1.2 Å above one and clearly further from the slab, so an upright one counts. Any other is called flat, and can be tilted, puckered or even three-dimensional. Either may be a saddle. One under which a bond of the slab has parted counts apart, as reacted. Reactions, alloying and defects weren't searched for. But for their difference, the energies are of the lower of flat and heaped, and a positive binding is a gain.", "known_errors": "This method missed our own marks against measurements. In r²SCAN+rVV10, dimers' binding on metals had a median error of 47% (0.09 eV; always guessing the measured median gives 34%), too strong in 6 of 14, with the right sign in 10 of 11 changes over 0.1 eV. Lone atoms' binding, nearly all on metals, had a median error of 26% (0.53 eV; always guessing the measured median gives 15%), too strong in 21 of 26, with the right sign in 48 of 62 changes over 0.1 eV. Whether the flat cluster of six is the lower gave the observed wetting in 50 of 59 pairs, and wrongly said 'wets' in 9 and 'does not wet' in 0, while guessing that metals alone are wetted gets 50. No nitride, silica or passivated face was among these. A search of twice the effort from another seed, on 25 random pairs of this sort, ended over 0.1 eV lower for 8 of 129 structures and as much higher for 1 (by at most 1.2 eV, or 11% of that one's binding against free atoms). It found 6 forms that the first hadn't, and missed 3. With a denser mesh (and a metal one layer thicker) or a wider sheet, the binding per atom of 12 clusters of four against free atoms moved by at most 0.09 eV (2%). Heaped less flat moved by at most 0.11 eV (10% of its mean size), but for one case whose new search missed the lowest heap, by 2.0 eV.", "note": "Its flat form's atoms differ in height by 1.1 Å, so that form isn't a level layer.", "energies_eV": {"heaped less flat, for the whole cluster (positive if flat is lower)": {"r²SCAN+rVV10": -0.25, "PBEsol": -0.26, "rev-vdW-DF2": -0.28}, "binding per atom, against lone adatoms": {"r²SCAN+rVV10": 0.83, "PBEsol": 0.93, "rev-vdW-DF2": 0.84}, "binding of the last atom, against a lone adatom": {"r²SCAN+rVV10": 1.15, "PBEsol": 1.19, "rev-vdW-DF2": 0.91}, "energy per atom over the bulk metal": {"r²SCAN+rVV10": 1.94, "PBEsol": 1.91, "rev-vdW-DF2": 1.72}, "binding per atom, against free atoms": {"r²SCAN+rVV10": 2.19, "PBEsol": 2.16, "rev-vdW-DF2": 1.88}}, "agreement_on_the_sign": {"heaped less flat, for the whole cluster (positive if flat is lower)": "all 3 methods agree", "binding per atom, against lone adatoms": "all 3 methods agree"}, "structures_in_r²SCAN+rVV10": {"surface_cell_ang": [[11.87, 0.0], [0.0, 11.87]], "flat": {"shape": "planar", "raised_atoms": 0, "distances_between_neighbours_ang": [2.28, 2.33, 2.33], "each_atom's_nearest_in_the_slab_ang": ["O 1.95", "O 1.95", "Mg 3.02"], "heights_over_the_clean_slab's_highest_atom_but_H_ang": [1.95, 1.95, 3.04], "largest_move_of_a_slab_atom_but_H_ang": 0.14, "bader_charge_e": -0.26, "atoms'_Hirshfeld_moments_muB": [0.2, 0.2, 0.4], "moment_of_the_cell_muB": 1.0, "highest_filled_and_lowest_empty_level_on_the_mesh_from_the_vacuum_eV": [-3.48, -2.8], "binding_within_the_cluster_lifted_off_and_frozen_eV": 3.96, "binding_of_that_frozen_cluster_to_the_slab_eV": 2.37, "distance_to_its_periodic_image_ang": 9.6, "atoms_from_its_middle_ang": ["Cu 0.57 -1.14 -0.36", "Cu 0.57 1.14 -0.36", "Cu -1.14 0.00 0.73"], "nearest_slab_atoms_ang": ["O 0.61 1.56 -2.27", "O 0.61 -1.56 -2.27", "Mg -0.99 0.00 -2.29", "Mg 2.19 0.00 -2.30", "Mg -0.91 3.01 -2.35", "Mg -0.91 -3.01 -2.35", "Mg 2.13 -3.01 -2.35", "Mg 2.13 3.01 -2.35"]}, "heaped": {"shape": "planar", "raised_atoms": 1, "distances_between_neighbours_ang": [2.25, 2.26, 2.51], "each_atom's_nearest_in_the_slab_ang": ["O 4.09", "O 1.95", "O 1.95"], "heights_over_the_clean_slab's_highest_atom_but_H_ang": [3.82, 1.95, 1.95], "largest_move_of_a_slab_atom_but_H_ang": 0.08, "bader_charge_e": -0.25, "atoms'_Hirshfeld_moments_muB": [0.3, 0.2, 0.2], "moment_of_the_cell_muB": 1.0, "highest_filled_and_lowest_empty_level_on_the_mesh_from_the_vacuum_eV": [-3.28, -2.47], "binding_within_the_cluster_lifted_off_and_frozen_eV": 3.96, "binding_of_that_frozen_cluster_to_the_slab_eV": 2.61, "distance_to_its_periodic_image_ang": 9.4, "atoms_from_its_middle_ang": ["Cu 0.00 0.00 1.25", "Cu 0.00 1.26 -0.62", "Cu 0.00 -1.26 -0.63"], "nearest_slab_atoms_ang": ["O 0.00 -1.51 -2.56", "O 0.00 1.51 -2.56", "Mg 1.56 0.00 -2.60", "Mg -1.57 0.00 -2.60", "Mg 1.51 3.01 -2.59", "Mg -1.52 -3.01 -2.59", "Mg 1.51 -3.01 -2.59", "Mg -1.52 3.01 -2.59"]}}, "lone_adatom": {"binding_against_the_free_atom_eV": {"r²SCAN+rVV10": 1.36, "PBEsol": 1.23, "rev-vdW-DF2": 1.05}, "in_r²SCAN+rVV10": {"each_atom's_nearest_in_the_slab_ang": ["O 1.91"], "heights_over_the_clean_slab's_highest_atom_but_H_ang": [1.96], "largest_move_of_a_slab_atom_but_H_ang": 0.06, "bader_charge_e": -0.15, "atoms'_Hirshfeld_moments_muB": [0.8], "moment_of_the_cell_muB": 1.0, "highest_filled_and_lowest_empty_level_on_the_mesh_from_the_vacuum_eV": [-4.04, -2.57]}}, "free_atom's_unpaired_electrons": {"r²SCAN+rVV10": 1.0, "PBEsol": 1.0, "rev-vdW-DF2": 1.0, "HSE06+D3(BJ)": 1.0}, "bulk_metal_cohesive_energy_eV": {"r²SCAN+rVV10": 4.14, "PBEsol": 4.08, "rev-vdW-DF2": 3.6}, "clean_slab_in_r²SCAN+rVV10": {"band_edges_from_the_vacuum_on_a_2x2_mesh_through_Gamma_eV": [-5.46, -1.36]}, "other_runs": "Those of the lone adatom, the clean slab and the other references are in this pair's record of two atoms, and each smaller cluster's in its own.", "run_times": ["relaxations with a learned potential, and not DFT, 4 runs (99 atoms): 1 to 10 s each on one shared H100.", "search for a cluster's structures on the learned potential PET-MAD-S v1.6.0 (99 atoms): 401 s on 8 vCPUs (AMD EPYC).", "search for a cluster's structures on the learned potential PET-OMat-S v1.0.0 (99 atoms): 382 s on 8 vCPUs (AMD EPYC).", "r²SCAN+rVV10 points of a first look at a cluster, in the DFT code, 8 runs (99 atoms): 103 to 259 s each on 8 vCPUs (AMD EPYC, Intel Xeon).", "r²SCAN+rVV10 points of a first look at a cluster (first steps chosen on PET-MAD-S v1.6.0, corrected to them), in the DFT code, 6 runs (99 atoms): 195 to 284 s each on 8 vCPUs (AMD EPYC, Intel Xeon).", "r²SCAN+rVV10 points of a first look at a cluster (first steps chosen on PET-OMat-S v1.0.0, corrected to them), in the DFT code, 3 runs (99 atoms): 116 to 401 s each on 8 vCPUs (AMD EPYC, Intel Xeon).", "r²SCAN+rVV10 points that relax a cluster, in the DFT code (99 atoms): 102 s on 8 vCPUs (AMD EPYC).", "r²SCAN+rVV10 points that relax a cluster (first steps chosen on PET-MAD-S v1.6.0, corrected to them), in the DFT code, 3 runs (99 atoms): 69 to 476 s each on 8 vCPUs (AMD EPYC, Intel Xeon).", "r²SCAN+rVV10 points that relax a cluster (first steps chosen on PET-OMat-S v1.0.0, corrected to them), in the DFT code (99 atoms): 153 s on 8 vCPUs (AMD EPYC).", "r²SCAN+rVV10 points that relax a cluster, with the search for lower states, in the DFT code (99 atoms): 603 s on 16 vCPUs (Intel Xeon).", "r²SCAN+rVV10 points that relax a cluster, with the search for lower states (first steps chosen on PET-MAD-S v1.6.0, corrected to them), in the DFT code (99 atoms): 955 s on 16 vCPUs (Intel Xeon).", "PBEsol points that relax a cluster, with the search for lower states, in the DFT code (99 atoms): 170 s on 16 vCPUs (AMD EPYC).", "rev-vdW-DF2 points that relax a cluster, with the search for lower states, in the DFT code (99 atoms): 262 s on 16 vCPUs (AMD EPYC).", "r²SCAN+rVV10 single points of a cluster lifted off its slab, with the search for lower states, in the DFT code, 2 runs (3 atoms): 61 to 105 s each on 8 vCPUs (AMD EPYC, Intel Xeon).", "PBEsol points that relax a cluster, with the search for lower states (first steps chosen on PET-MAD-S v1.6.0, corrected to them), in the DFT code (99 atoms): 383 s on 16 vCPUs (Intel Xeon).", "rev-vdW-DF2 points that relax a cluster, with the search for lower states (first steps chosen on PET-MAD-S v1.6.0, corrected to them), in the DFT code (99 atoms): 225 s on 16 vCPUs (AMD EPYC)."]}